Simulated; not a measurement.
{"series": "The cleavage of wurtzite GaN on (0 0 0 1), with H between sites", "what_changes": "the coverage", "about": "These values are gathered from the members' own records, and the series may have further members that aren't given here. A pair of members is compared in the methods that have both. The methods disagree on it if two put it in opposite orders, each by more than any stated margin, and it's otherwise too close to tell if one is within that margin. Signs are counted likewise. A percentage is null where the mean size is within the margin. Agreement between methods doesn't show that they're right.", "quantities": [{"quantity": "the change in the relaxed work of separation, in eV for each guest", "methods_and_checks": ["The work of separation is the energy to part the crystal at a cut, per unit area, and so is the sum of the two new faces' energies. The rigid one moves the two sides apart with no atom relaxed, and the traction is its slope with the opening. The relaxed work's change for each guest is the guest's energy on the new face less that in the crystal, which is the segregation energy in Rice and Wang's theory of embrittlement. A negative one weakens the crystal. The number of guests is fixed, as in a fast fracture, and every cell is neutral. r²SCAN relaxed a member in VASP 6.6.1 (a patched build), and any other functional is a single point on its structures, strained to its own lattice but for HSE06 and r²SCAN+rVV10. Values of this sort haven't been checked against measurements."], "members": [{"member": "5.68 per nm²", "note": "From either of two starts, a single point for PBEsol's value kept under half the moments of the state that it repeats, so it may be another magnetic state's. The clean slab's relaxation reaches its held middle, whose bonds changed by up to 2.8% and whose forces reach 0.9 eV/Å. So a thicker slab may give a lower work. The clean slab relaxed without the dipole correction, though its faces' levels differ by 1.8 eV. With it its ions would move a little, and those levels with them. The cut's two faces differ, and charge or a field can pass between them through so thin a slab. The work may then depend on its thickness. The rigid cut has no gap, as is usual for a polar cut, whose work may be much lower with a stepped cut in a larger cell than was searched.", "r2SCAN": -4.9, "PBEsol": -4.89, "r2SCAN+rVV10": -4.95, "HSE06": -5.15}, {"member": "11.37 per nm²", "note": "From either of two starts, a single point for PBEsol's value kept under half the moments of the state that it repeats, so it may be another magnetic state's. HSE06 ended with another total moment than r²SCAN's, so its value may be another state's. The clean slab's relaxation reaches its held middle, whose bonds changed by up to 1.4% and whose forces reach 0.7 eV/Å. So a thicker slab may give a lower work. The clean slab relaxed without the dipole correction, though its faces' levels differ by 1.4 eV. With it its ions would move a little, and those levels with them. The cut's two faces differ, and charge or a field can pass between them through so thin a slab. The work may then depend on its thickness. The rigid cut has no gap, as is usual for a polar cut, whose work may be much lower with a stepped cut in a larger cell than was searched. The guests by themselves part the crystal by 1.7 Å, so the work is only what is left of it. A work under about 0.02 J/m², or a traction under about 0.5 GPa, is within its error of zero.", "r2SCAN": -2.9, "PBEsol": -2.88, "r2SCAN+rVV10": -3.0, "HSE06": -3.03}, {"member": "22.73 per nm²", "note": "Up to an opening of 0.9 Å the work of r²SCAN's tractions is 0.33 J/m², but its energy rose by 0.31. The two should agree, unless the state changes between the points. The clean slab's relaxation reaches its held middle, whose bonds changed by up to 1.4% and whose forces reach 0.7 eV/Å. So a thicker slab may give a lower work. The clean slab relaxed without the dipole correction, though its faces' levels differ by 1.4 eV. With it its ions would move a little, and those levels with them. The cut's two faces differ, and charge or a field can pass between them through so thin a slab. The work may then depend on its thickness. The rigid cut has no gap, as is usual for a polar cut, whose work may be much lower with a stepped cut in a larger cell than was searched. The guests by themselves part the crystal by 2.0 Å, so the work is only what is left of it. A work under about 0.02 J/m², or a traction under about 0.5 GPa, is within its error of zero.", "r2SCAN": -1.26, "PBEsol": -1.27, "r2SCAN+rVV10": -1.31, "HSE06": -1.31}], "agreement": {"margin": 0.03, "all methods": {"on_each_member's_sign": {"agree": 3, "disagree": 0}, "on_each_pair's_order": {"agree": 3, "disagree": 0}}, "PBEsol against r2SCAN": {"on_each_member's_sign": {"agree": 3, "disagree": 0}, "on_each_pair's_order": {"agree": 3, "disagree": 0}, "mean_difference": 0.00667, "mean_absolute_difference_as_percent_of_the_mean_size": 0.4, "mean_absolute_difference_in_changes_between_members_as_percent_of_their_mean_size": 0.8}, "r2SCAN+rVV10 against r2SCAN": {"on_each_member's_sign": {"agree": 3, "disagree": 0}, "on_each_pair's_order": {"agree": 3, "disagree": 0}, "mean_difference": -0.0667, "mean_absolute_difference_as_percent_of_the_mean_size": 2.2, "mean_absolute_difference_in_changes_between_members_as_percent_of_their_mean_size": 1.4}, "HSE06 against r2SCAN": {"on_each_member's_sign": {"agree": 3, "disagree": 0}, "on_each_pair's_order": {"agree": 3, "disagree": 0}, "mean_difference": -0.143, "mean_absolute_difference_as_percent_of_the_mean_size": 4.7, "mean_absolute_difference_in_changes_between_members_as_percent_of_their_mean_size": 5.5}}}, {"quantity": "the change in the peak of the rigid traction, in per cent", "methods_and_checks": ["The work of separation is the energy to part the crystal at a cut, per unit area, and so is the sum of the two new faces' energies. The rigid one moves the two sides apart with no atom relaxed, and the traction is its slope with the opening. The relaxed work's change for each guest is the guest's energy on the new face less that in the crystal, which is the segregation energy in Rice and Wang's theory of embrittlement. A negative one weakens the crystal. The number of guests is fixed, as in a fast fracture, and every cell is neutral. r²SCAN relaxed a member in VASP 6.6.1 (a patched build), and any other functional is a single point on its structures, strained to its own lattice but for HSE06 and r²SCAN+rVV10. Values of this sort haven't been checked against measurements."], "members": [{"member": "5.68 per nm²", "note": "From either of two starts, a single point for PBEsol's value kept under half the moments of the state that it repeats, so it may be another magnetic state's. The clean slab's relaxation reaches its held middle, whose bonds changed by up to 2.8% and whose forces reach 0.9 eV/Å. So a thicker slab may give a lower work. The clean slab relaxed without the dipole correction, though its faces' levels differ by 1.8 eV. With it its ions would move a little, and those levels with them. The cut's two faces differ, and charge or a field can pass between them through so thin a slab. The work may then depend on its thickness. The rigid cut has no gap, as is usual for a polar cut, whose work may be much lower with a stepped cut in a larger cell than was searched.", "r2SCAN": -63.3, "PBEsol": -63.2, "r2SCAN+rVV10": -61.9}, {"member": "11.37 per nm²", "note": "From either of two starts, a single point for PBEsol's value kept under half the moments of the state that it repeats, so it may be another magnetic state's. HSE06 ended with another total moment than r²SCAN's, so its value may be another state's. The clean slab's relaxation reaches its held middle, whose bonds changed by up to 1.4% and whose forces reach 0.7 eV/Å. So a thicker slab may give a lower work. The clean slab relaxed without the dipole correction, though its faces' levels differ by 1.4 eV. With it its ions would move a little, and those levels with them. The cut's two faces differ, and charge or a field can pass between them through so thin a slab. The work may then depend on its thickness. The rigid cut has no gap, as is usual for a polar cut, whose work may be much lower with a stepped cut in a larger cell than was searched. The guests by themselves part the crystal by 1.7 Å, so the work is only what is left of it. A work under about 0.02 J/m², or a traction under about 0.5 GPa, is within its error of zero.", "r2SCAN": -91.7, "PBEsol": -92.1, "r2SCAN+rVV10": -91.0}, {"member": "22.73 per nm²", "note": "Up to an opening of 0.9 Å the work of r²SCAN's tractions is 0.33 J/m², but its energy rose by 0.31. The two should agree, unless the state changes between the points. The clean slab's relaxation reaches its held middle, whose bonds changed by up to 1.4% and whose forces reach 0.7 eV/Å. So a thicker slab may give a lower work. The clean slab relaxed without the dipole correction, though its faces' levels differ by 1.4 eV. With it its ions would move a little, and those levels with them. The cut's two faces differ, and charge or a field can pass between them through so thin a slab. The work may then depend on its thickness. The rigid cut has no gap, as is usual for a polar cut, whose work may be much lower with a stepped cut in a larger cell than was searched. The guests by themselves part the crystal by 2.0 Å, so the work is only what is left of it. A work under about 0.02 J/m², or a traction under about 0.5 GPa, is within its error of zero.", "r2SCAN": -89.1, "PBEsol": -88.9, "r2SCAN+rVV10": -87.6}], "agreement": {"margin": 1.0, "all methods": {"on_each_member's_sign": {"agree": 3, "disagree": 0}, "on_each_pair's_order": {"agree": 3, "disagree": 0}}, "PBEsol against r2SCAN": {"on_each_member's_sign": {"agree": 3, "disagree": 0}, "on_each_pair's_order": {"agree": 3, "disagree": 0}, "mean_difference": -0.0333, "mean_absolute_difference_as_percent_of_the_mean_size": 0.3, "mean_absolute_difference_in_changes_between_members_as_percent_of_their_mean_size": 2.1}, "r2SCAN+rVV10 against r2SCAN": {"on_each_member's_sign": {"agree": 3, "disagree": 0}, "on_each_pair's_order": {"agree": 3, "disagree": 0}, "mean_difference": 1.2, "mean_absolute_difference_as_percent_of_the_mean_size": 1.5, "mean_absolute_difference_in_changes_between_members_as_percent_of_their_mean_size": 2.8}}}]}